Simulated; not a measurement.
{"property": "how strain changes a point defect's energies", "host": "polar orthorhombic HfO2", "formula": "HfO2", "defect": "Si on a site of Hf paired with Ti on a site of Hf", "symbol": "Si_Hf–Ti_Hf", "method": "Plane-wave PAW DFT, in a supercell of 144 sites with one k-point away from Γ, Gaussian smearing of 0.01 eV and no symmetry, at 0 K and without vibrations, dispersion or spin–orbit coupling. Each charge starts from its own lowest site, structure and spin, which a search of many sites, rebonded shapes and random moves had found in r²SCAN and HSE06, without strain and with an older build. HSE06 relaxed the atoms to 0.005 eV/Å without strain, and to 0.01 at each strain of the series. DD-r²SCAN and r²SCAN each moved the atoms again, without strain. Each method has its own lattice and elastic constants, and its cutoff's middle is 510 eV in HSE06, 570 eV in DD-r²SCAN and 570 eV in r²SCAN. DD-r²SCAN is a dielectric-dependent global hybrid on r²SCAN, whose 21.2% of exact exchange is the inverse of r²SCAN's optical permittivity. Each relaxed cell was searched for lower electronic states, with an open shell's net spin held. A strained one starts from the unstrained structure and magnetic order, so another form may come lower under strain. Dipoles come from the stress less the perfect supercell's, averaged over the defect's own symmetry. Charged formation energies have Kumagai and Oba's correction, with r²SCAN's static permittivity and its slope in the strain. Their dipoles take the band edge's own slope, in place of the program's estimated offset.", "known_error": "Against measurements, and as a share of their mean size, HSE06 missed the volumes of 12 dopants in Si, Ge, GaAs and diamond by 20% on average, the pressure shifts of 16 levels in Si, Ge, GaAs and InP by 19%, and the traceless dipoles of 6 defects in Si and diamond by 26%, with every clear sign right. Most of those levels' shifts are largely the band's own. No other host was checked, and so no oxide or nitride.", "definitions": "Strain and stress are positive in tension. The conventional cell's a lies along x and its b in the plane of x and y, and tensors are listed as xx, yy, zz, yz, xz and xy. The elastic dipole is minus the formation energy's slope in the strain, with the atoms' chemical potentials fixed. The relaxation volume is that energy's slope in the pressure, where 1 Å³ is 6.24 meV/GPa. It's the crystal's change of volume at a fixed number of sites. An atom's listed neighbours are only its nearest, and may leave out bonds that are over about a tenth longer. A charged defect's values depend on where its electrons go, and have the Fermi level tied to the valence band's top unless they name the conduction band. Where a strain splits either edge, dipoles and slopes take its mean, while the series takes the highest valence state and the lowest conduction one. Under biaxial strain the crystal is a film on the named plane with a free face, and under uniaxial stress a bar along the named direction with free sides, both by linear elasticity. The values hold only for the printed form and its copies under the host's symmetry. Any form on an unlike site or along an unlike bond wasn't strained, though it can lie close in energy and have slopes of the other sign.", "notes": ["At the charge -2: Another spin lay close in the search, so the spin is uncertain.", "By the search it can also take the charge -4, -3, +1 and +2, at which it wasn't strained.", "All the methods share a supercell and k-point that needn't have the host's symmetry. Where an unpaired electron has nearly equal orbitals to choose from, that can pick one or turn the dipole."], "host_crystal": {"space_group": "Pca2_1", "a_b_c_Å": {"HSE06": [5.245, 5.034, 5.061], "DD-r²SCAN": [5.226, 5.017, 5.043], "r²SCAN": [5.246, 5.03, 5.059]}, "volume_per_atom_Å3": {"HSE06": 11.14, "DD-r²SCAN": 11.02, "r²SCAN": 11.12}, "bulk_modulus_GPa": {"HSE06": 222, "DD-r²SCAN": 235, "r²SCAN": 223}, "elastic_constants_in_HSE06_GPa": {"C11": 384, "C12": 146, "C13": 108, "C22": 425, "C23": 134, "C33": 416, "C44": 100, "C55": 93, "C66": 137}, "band_gap_eV": {"HSE06": 6.09, "DD-r²SCAN": 6.9, "r²SCAN": 4.94}, "gap_under_pressure_meV_per_GPa": {"HSE06": 8.8, "DD-r²SCAN": 11.3, "r²SCAN": 11.1}, "dipole_to_add_per_unit_charge_for_the_conduction_band_in_HSE06_eV": [-0.1, 2.9, 3.4, 0.0, 0.0, 0.0]}, "states": [{"charge": 0, "net_spin_μB": 0, "structure_in_HSE06": {"point_group_within_0.1_Å": "1", "in_words": "One Ti has 5 O at 1.85 to 2.02 Å and 1 O at 2.21 Å, and lies 0.25 Å from a site of Hf, which in the perfect crystal has 7 neighbours at a mean 2.15 Å. One Si has 5 O at 1.71 to 1.86 Å, and lies 0.25 Å from a site of Hf, which in the perfect crystal has 7 neighbours at a mean 2.15 Å. The host's other largest moves are O by 0.70 Å, O by 0.51 Å, O by 0.46 Å and O by 0.30 Å.", "nearest_atoms_Å": ["Si -1.32 1.36 -0.04", "Ti 1.32 -1.36 0.04", "O -2.27 2.60 -0.74", "O -0.89 0.25 -1.32", "O -0.91 2.04 1.53", "O 0.35 -2.68 -0.80", "O -2.53 0.26 0.83", "O 0.23 2.16 -0.69", "O 1.79 -2.26 1.68", "O 0.01 -0.34 1.07", "O 2.00 -0.02 -1.28", "O 2.96 -2.23 -0.77", "O 2.52 0.10 1.20", "O -3.37 -0.13 -1.59"]}, "Bader_charges_and_volumes_in_HSE06": "Ti +2.43 e and 7.0 Å³; Si +3.27 e and 3.0 Å³; the perfect host's Hf +2.78 e and 9.7 Å³; the perfect host's O -1.39 e and 11.9 Å³", "elastic_dipole_eV": {"HSE06": [4.8, -12.7, -15.1, 0.3, 9.1, -2.5], "DD-r²SCAN": [3.7, -13.0, -15.7, 0.2, 9.5, -2.5], "r²SCAN": [4.3, -11.7, -14.7, 0.3, 8.9, -2.2]}, "relaxation_volume_Å3": {"HSE06": -5.1, "DD-r²SCAN": -5.5, "r²SCAN": -5.0}, "slopes_of_the_formation_energy": {"meV_per_%_of_biaxial_strain": {"(0 0 1)": {"HSE06": -9, "DD-r²SCAN": -2, "r²SCAN": -14}}, "meV_per_%_of_strain_under_uniaxial_stress": {"[1 0 0]": {"HSE06": -110, "DD-r²SCAN": -104, "r²SCAN": -104}}}}, {"charge": -1, "net_spin_μB": 1, "structure_in_HSE06": {"point_group_within_0.04_Å": "1", "in_words": "One Ti has 6 O at 1.95 to 2.19 Å, and lies 0.21 Å from a site of Hf, which in the perfect crystal has 7 neighbours at a mean 2.15 Å. One Si has 6 O at 1.77 to 1.97 Å, and lies 0.28 Å from a site of Hf, which in the perfect crystal has 7 neighbours at a mean 2.15 Å. The host's other largest moves are O by 0.67 Å, O by 0.51 Å, O by 0.37 Å and O by 0.30 Å. The largest moments, in μB, are 0.88 on Ti.", "nearest_atoms_Å": ["Si -1.28 1.29 0.03", "Ti 1.28 -1.29 -0.03", "O -0.94 0.27 -1.38", "O -0.98 2.14 1.58", "O -2.27 2.60 -0.72", "O 0.22 2.15 -0.67", "O -2.67 0.30 0.86", "O 0.26 -2.74 -0.85", "O -0.22 -0.07 0.97", "O 2.94 -2.21 -0.84", "O 1.69 -2.18 1.79", "O 2.09 0.13 -1.35", "O 2.42 0.14 1.17", "O -3.42 -0.10 -1.61"]}, "Bader_charges_and_volumes_in_HSE06": "Ti +2.09 e and 8.5 Å³; Si +3.27 e and 2.9 Å³", "elastic_dipole_eV": {"HSE06": [2.1, -11.3, -10.9, 2.3, 7.2, -0.2], "DD-r²SCAN": [1.3, -11.5, -11.3, 2.4, 7.7, 0.0], "r²SCAN": [1.8, -10.6, -10.8, 2.1, 7.2, 0.0]}, "relaxation_volume_Å3": {"HSE06": -4.5, "DD-r²SCAN": -4.7, "r²SCAN": -4.5}, "relaxation_volume_with_the_Fermi_level_at_the_conduction_band_Å3": {"HSE06": -5.9, "DD-r²SCAN": -6.5, "r²SCAN": -6.3}, "slopes_of_the_formation_energy": {"meV_per_%_of_biaxial_strain": {"(0 0 1)": {"HSE06": 28, "DD-r²SCAN": 34, "r²SCAN": 24}}, "meV_per_%_of_strain_under_uniaxial_stress": {"[1 0 0]": {"HSE06": -72, "DD-r²SCAN": -68, "r²SCAN": -68}}}}, {"charge": -2, "net_spin_μB": 0, "structure_in_HSE06": {"point_group_within_0.1_Å": "1", "in_words": "One Si has 3 O at 1.67 to 1.69 Å, and lies 0.68 Å from a site of Hf, which in the perfect crystal has 7 neighbours at a mean 2.15 Å. One Ti has 6 O at 2.01 to 2.15 Å and 1 O at 2.44 Å, and lies on a site of Hf, which in the perfect crystal has 7 neighbours at a mean 2.15 Å. The largest moments, in μB, are 0.87 on Ti and -0.55 on Si.", "nearest_atoms_Å": ["Si -1.23 -1.04 -0.01", "Ti 1.24 1.04 0.01", "O -2.26 0.09 -0.68", "O 0.22 -0.65 -0.75", "O -0.96 -0.62 1.60", "O 1.66 0.03 1.70", "O 2.87 0.01 -0.82", "O 2.17 2.37 -1.33", "O -0.26 2.01 1.17", "O 2.37 2.42 1.21", "O -0.48 2.06 -1.39"]}, "Bader_charges_and_volumes_in_HSE06": "Si +2.51 e and 7.6 Å³; Ti +2.10 e and 8.2 Å³", "elastic_dipole_eV": {"HSE06": [1.8, 9.2, 5.3, 0.8, 1.4, -0.8], "DD-r²SCAN": [1.9, 9.5, 5.6, 0.9, 1.1, -0.7], "r²SCAN": [1.5, 8.7, 5.1, 1.0, 1.1, -0.8]}, "relaxation_volume_Å3": {"HSE06": 3.7, "DD-r²SCAN": 3.7, "r²SCAN": 3.5}, "relaxation_volume_with_the_Fermi_level_at_the_conduction_band_Å3": {"HSE06": 0.9, "DD-r²SCAN": 0.1, "r²SCAN": 0.0}, "slopes_of_the_formation_energy": {"meV_per_%_of_biaxial_strain": {"(0 0 1)": {"HSE06": -80, "DD-r²SCAN": -80, "r²SCAN": -71}}, "meV_per_%_of_strain_under_uniaxial_stress": {"[1 0 0]": {"HSE06": 17, "DD-r²SCAN": 20, "r²SCAN": 20}}}}], "levels": [{"transition": "(0/-1)", "above_the_valence_band_eV": {"HSE06": 3.89, "DD-r²SCAN": 4.22, "r²SCAN": 3.41}, "growth_of_its_distance_from_the_valence_band_meV_per_GPa": {"HSE06": 4, "DD-r²SCAN": 5, "r²SCAN": 3}, "growth_of_its_distance_from_the_conduction_band_meV_per_GPa": {"HSE06": 5, "DD-r²SCAN": 6, "r²SCAN": 8}}, {"transition": "(-1/-2)", "notes": ["These charges' lowest forms are different centres, on unlike sites, along unlike axes or with their parts exchanged. So this level and its shifts hold only if the defect can move from one to the other."], "above_the_valence_band_eV": {"HSE06": 5.11, "DD-r²SCAN": 5.52, "r²SCAN": 4.27}, "growth_of_its_distance_from_the_valence_band_meV_per_GPa": {"HSE06": 51, "DD-r²SCAN": 53, "r²SCAN": 50}, "growth_of_its_distance_from_the_conduction_band_meV_per_GPa": {"HSE06": -42, "DD-r²SCAN": -41, "r²SCAN": -39}}], "agreement_of_the_methods": "Each of the defect's volumes and slopes has 3 methods. Of the 15 that aren't close to zero, they differ on the sign of 1 (the volume of the charge -2 at the conduction band), and their range is a median 10% of the largest size. They agree on the order of the charges' volumes. With r²SCAN in a supercell of 312 sites with its own shape and k-point, the relaxation volume of the charge 0 is -5.2 Å³ against -5.0, which differs by 2% of the host's volume per atom. Its dipole's components change by up to 0.6 eV and its principal values by 0.4, of at most 18.4. With r²SCAN in a supercell of 312 sites with its own shape and k-point, the relaxation volume of the charge -1 is -4.8 Å³ against -4.5, which differs by 3% of the host's volume per atom. Its dipole's components change by up to 0.7 eV and its principal values by 0.5, of at most 14.9. With r²SCAN in a supercell of 312 sites with its own shape and k-point, the relaxation volume of the charge -2 is 3.4 Å³ against 3.5, which differs by 1% of the host's volume per atom. Its dipole's components change by up to 0.2 eV and its principal values by 0.2, of at most 9.0.", "series_in_HSE06": {"hydrostatic_pressure": {"volume_change_%": [-1.5, 0.0, 1.5], "pressure_GPa": [3.48, 0.0, -3.15], "band_gap_eV": [6.121, 6.085, 6.062], "charge_0": {"change_in_formation_energy_meV": [-121, 0, 88], "mean_distance_from_Ti_to_its_5_nearest_O_Å": [1.946, 1.95, 1.953], "mean_distance_from_Si_to_its_5_nearest_O_Å": [1.784, 1.786, 1.788]}, "charge_-1": {"change_in_formation_energy_meV": [-105, 0, 83], "mean_distance_from_Ti_to_its_5_nearest_O_Å": [2.064, 2.071, 2.077], "mean_distance_from_Si_to_its_6_nearest_O_Å": [1.843, 1.849, 1.854]}, "charge_-2": {"change_in_formation_energy_meV": [67, 0, -84], "mean_distance_from_Si_to_its_3_nearest_O_Å": [1.681, 1.679, 1.677], "mean_distance_from_Ti_to_its_6_nearest_O_Å": [2.1, 2.103, 2.105]}, "(0/-1)_above_the_valence_band_eV": [3.906, 3.89, 3.885], "(-1/-2)_between_different_centres_above_the_valence_band_eV": [5.279, 5.107, 4.94]}, "biaxial_strain_on_(0 0 1)": {"strain_%": [-2.0, -1.0, 0.0, 1.0, 2.0], "stress_GPa": [-10.51, -5.04, 0.0, 4.52, 8.34], "volume_change_per_unit_strain": 1.42, "band_gap_eV": [6.093, 6.098, 6.085, 6.081, 6.102], "rise_of_the_valence_top_beyond_its_mean_slope_meV": [17, -2, 0, -3, -18], "charge_0": {"change_in_formation_energy_meV": [-135, -27, 0, -46, -171], "mean_distance_from_Ti_to_its_5_nearest_O_Å": [1.952, 1.95, 1.95, 1.949, 1.948], "mean_distance_from_Si_to_its_5_nearest_O_Å": [1.802, 1.788, 1.786, 1.787, 1.791]}, "charge_-1": {"change_in_formation_energy_meV": [-183, -56, 0, -14, -113], "mean_distance_from_Ti_to_its_5_nearest_O_Å": [2.061, 2.066, 2.071, 2.068, 2.061], "mean_distance_from_Si_to_its_6_nearest_O_Å": [1.838, 1.844, 1.849, 1.858, 1.908]}, "charge_-2": {"change_in_formation_energy_meV": [7, 52, 0, -104, -248], "mean_distance_from_Si_to_its_3_nearest_O_Å": [1.685, 1.682, 1.679, 1.676, 1.673], "mean_distance_from_Ti_to_its_6_nearest_O_Å": [2.098, 2.102, 2.103, 2.103, 2.102]}, "(0/-1)_above_the_valence_band_eV": [3.842, 3.861, 3.89, 3.922, 3.947], "(-1/-2)_between_different_centres_above_the_valence_band_eV": [5.297, 5.215, 5.107, 5.016, 4.972]}, "uniaxial_stress_along_[1 0 0]": {"strain_%": [-1.0, 0.0, 1.0], "stress_GPa": [-3.36, 0.0, 3.11], "volume_change_per_unit_strain": 0.54, "band_gap_eV": [6.071, 6.085, 6.102], "charge_0": {"change_in_formation_energy_meV": [96, 0, -126], "mean_distance_from_Ti_to_its_5_nearest_O_Å": [1.95, 1.95, 1.949], "mean_distance_from_Si_to_its_5_nearest_O_Å": [1.787, 1.786, 1.784]}, "charge_-1": {"change_in_formation_energy_meV": [58, 0, -84], "mean_distance_from_Ti_to_its_5_nearest_O_Å": [2.07, 2.071, 2.071], "mean_distance_from_Si_to_its_6_nearest_O_Å": [1.849, 1.849, 1.848]}, "charge_-2": {"change_in_formation_energy_meV": [-25, 0, 10], "mean_distance_from_Si_to_its_3_nearest_O_Å": [1.678, 1.679, 1.679], "mean_distance_from_Ti_to_its_6_nearest_O_Å": [2.105, 2.103, 2.101]}, "(0/-1)_above_the_valence_band_eV": [3.853, 3.89, 3.932], "(-1/-2)_between_different_centres_above_the_valence_band_eV": [5.023, 5.107, 5.2]}}, "run_times": ["HSE06 relaxation and search for lower states of the perfect supercell, in the DFT code (144 atoms): 43 s on one H200.", "HSE06 relaxation and search for lower states, in the DFT code, 3 runs (144 atoms): 41 to 65 s each on one H100.", "HSE06 relaxations and searches for lower states under strain of the perfect supercell, in the DFT code, 3 runs (144 atoms): 71 to 142 s each on one H200.", "HSE06 relaxations and searches for lower states under strain, in the DFT code, 3 runs (144 atoms): 278 to 490 s each on one H100.", "DD-r²SCAN relaxation and search for lower states of the perfect supercell, in the DFT code (144 atoms): 57 s on one H100.", "DD-r²SCAN relaxation and search for lower states, in the DFT code, 3 runs (144 atoms): 55 to 84 s each on one H100.", "r²SCAN relaxation and search for lower states of the perfect supercell, in the DFT code (144 atoms): 171 s on 16 vCPUs (AMD EPYC).", "r²SCAN relaxation and search for lower states, in the DFT code, 3 runs (144 atoms): 362 to 511 s each on 16 vCPUs (AMD EPYC 9755, Intel Xeon 6975P-C).", "r²SCAN relaxation and search for lower states of the perfect supercell, in the DFT code (312 atoms): 673 s on 32 vCPUs (AMD EPYC).", "r²SCAN relaxation and search for lower states, in the DFT code, 3 runs (312 atoms): 1,084 to 1,667 s each on 32 vCPUs (AMD EPYC 9755)."]}